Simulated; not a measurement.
{"title": "Diffusion of Cl through ZrSi₂, as an interstitial", "series": ["Cl in silicides, between the sites", "Light impurities in ZrSi₂, between the sites"], "method": "Plane-wave PAW DFT in VASP 6.6.1, in a neutral periodic cell of the ideal crystal, of fixed size, with no spin–orbit coupling. The supercells have no spin, though PBEsol tested the guest's main structures for a moment. The learned potentials PET-MAD-S 1.6 and PET-OMat-S 1.0 proposed structures and shaped the optimiser's steps, and give none of the values. r²SCAN relaxed them with quicker settings: a coarse 2×2×2 k-mesh, a smearing of 0.2 eV, a cutoff of 400 eV, and softer PAW datasets, some with fewer semicore shells. Those also gave the guest's force constants, by central differences with the host held still. Its final energies are single points at 500 eV, with the recommended or harder datasets, on a 4×4×4 mesh in the coarse mesh's density (Harris's energy), extrapolated from a smearing of 0.1 eV to none. For those each structure was given any symmetry that it had within 0.1 Å, and stretched to those datasets' lattice, which was relaxed at 800 eV. r²SCAN+rVV10, PBEsol and RPBE gave single points at those structures on the coarse mesh, stretched to each one's own lattice (for r²SCAN+rVV10 only to first order, by the pressure), and take r²SCAN's correction for the mesh and its force constants. Each relaxed its own gases and elements.", "search": "Between them the potentials found 36 forms and tried 219 paths. r²SCAN's runs on those that could matter numbered 73 for single points, 8 for relaxations and 12 for searches for saddles. Each new saddle that converged was followed down to its ends. Twenty random cases were searched again, harder and from another seed but with the same potentials. They gave no path that was over 0.02 eV (1%) lower. The guest may push out a host atom that stays near, but the crystal has no other defect. In a real film, grain boundaries are often much faster than the lattice.", "definitions": "A migration barrier is the highest saddle of the lowest path found on which the guest can travel without end in those directions, over its lowest form. Directions are on the conventional cell's three axes. The diffusivity is a lone interstitial's, from harmonic transition-state theory for each hop found, summed over the crystal's network of them. It counts only the guest's own vibrations, and leaves out the host's, tunnelling, recrossing, expansion, melting and changes of phase. The theory fails where a barrier is under a few kT, and an error of 0.1 eV is 0.75 decades at 400 °C. The activation energy and D₀ are those of the tangent to ln D against 1/kT. The permeability is the interstitials' steady flux times a film's thickness, with 1 bar of each named gas on one side and no guest on the other. It assumes a dilute solution, surfaces in equilibrium with the gases, and that no compound of the guest forms, so under a reactive gas it's only a coefficient, to be scaled down to the guest's real activity. A relaxation volume is the defect's swelling of the crystal at a fixed shape: the rise in the cell's pressure times its volume, over the bulk modulus for an even scaling of the perfect crystal. A free crystal's can differ much where the crystal is anisotropic or its atoms shift under pressure, and a small one even in sign. The strain energy is roughly what the even swelling would release, and hasn't been taken off.", "known_errors": "We found no sound measurement for this sort of guest and host, so these values are unchecked. In tests, a still finer mesh moved barriers by up to 0.04 eV (3%) in eight cases, harder datasets at 600 eV by up to 0.01 eV (1%) in six, and a self-consistent density by as much in five. The fine mesh's own correction can be 0.2 eV (about 10%), so the path that the coarse one chose may not be quite the lowest. The cell's size wasn't tested. Relaxation volumes come from the coarse mesh, and were up to 12% off for five interstitials, and probably about 20% for copper's vacancy, though one doubtful test gave 50%. A hop that seemed to lie well under the highest had only one single point, which can miss its top.", "host": {"name": "ZrSi₂", "structure": "ZrSi₂ type (C49)", "space_group": "Cmcm (63)", "r²SCAN lattice constants, Å": [3.688, 14.867, 3.666], "r²SCAN bulk modulus, under a uniform stretch with no relaxation, GPa": 136, "supercell": "120 sites, about 14 Å or more from their images", "formation energy, eV per atom": {"r²SCAN": -0.66, "r²SCAN+rVV10": -0.68, "PBEsol": -0.76, "RPBE": -0.63}, "r²SCAN mean Bader charges, e": {"Zr": 1.41, "Si": -0.71}}, "traps": "In r²SCAN, the Si vacancy binds this guest by 3.61 eV. In r²SCAN, the Zr vacancy binds this guest by 2.26 eV. That vacancy isn't a plain one: with the guest a host atom leaves its site. With vacancies in equilibrium, r²SCAN has at most about 10^-20 of the guests as interstitials at 400 °C. So a measured diffusivity would be that much lower, unless the guest moves faster with vacancies, which wasn't calculated. Such traps lower the effective diffusivity, but not the steady permeation by interstitials.", "values": {"migration barrier along [1 0 0], eV": {"static": {"r²SCAN": 1.14, "r²SCAN+rVV10": 1.17, "PBEsol": 1.19, "RPBE": 1.11}, "with zero-point energies": {"r²SCAN": 1.13, "r²SCAN+rVV10": 1.16, "PBEsol": 1.18, "RPBE": 1.09}}, "migration barrier within the (0 1 0) plane, eV": {"static": {"r²SCAN": 1.23, "r²SCAN+rVV10": 1.26, "PBEsol": 1.2, "RPBE": 1.17}, "with zero-point energies": {"r²SCAN": 1.22, "r²SCAN+rVV10": 1.25, "PBEsol": 1.19, "RPBE": 1.16}}, "migration barrier in all three dimensions, eV": {"static": {"r²SCAN": 2.48, "r²SCAN+rVV10": 2.5, "PBEsol": 2.32, "RPBE": 2.3}, "with zero-point energies": {"r²SCAN": 2.49, "r²SCAN+rVV10": 2.51, "PBEsol": 2.33, "RPBE": 2.31}}, "agreement": "r²SCAN, r²SCAN+rVV10, PBEsol and RPBE put the lowest static barrier from 1.11 to 1.19 eV, a spread of 7% of r²SCAN's value.", "diffusivity in the fastest direction": {"direction, in r²SCAN at 400 °C": "along [1 0 0]", "log₁₀ D, with D in m²/s": {"100 °C": {"r²SCAN": -22.4, "r²SCAN+rVV10": -22.9, "PBEsol": -23.0, "RPBE": -21.9}, "400 °C": {"r²SCAN": -15.6, "r²SCAN+rVV10": -15.8, "PBEsol": -15.9, "RPBE": -15.3}, "800 °C": {"r²SCAN": -12.4, "r²SCAN+rVV10": -12.6, "PBEsol": -12.6, "RPBE": -12.2}}, "activation energy at 400 °C, eV": {"r²SCAN": 1.14, "r²SCAN+rVV10": 1.17, "PBEsol": 1.18, "RPBE": 1.1}, "log₁₀ D₀ at 400 °C, with D₀ in m²/s": {"r²SCAN": -7.1, "r²SCAN+rVV10": -7.1, "PBEsol": -7.0, "RPBE": -7.0}}, "diffusivity in the slowest direction": {"direction, in r²SCAN at 400 °C": "along [0 1 0]", "log₁₀ D, with D in m²/s": {"100 °C": {"r²SCAN": -40.6, "r²SCAN+rVV10": -40.8, "PBEsol": -38.4, "RPBE": -38.1}, "400 °C": {"r²SCAN": -25.7, "r²SCAN+rVV10": -25.8, "PBEsol": -24.5, "RPBE": -24.4}, "800 °C": {"r²SCAN": -18.9, "r²SCAN+rVV10": -19.0, "PBEsol": -18.1, "RPBE": -18.0}}, "activation energy at 400 °C, eV": {"r²SCAN": 2.46, "r²SCAN+rVV10": 2.47, "PBEsol": 2.3, "RPBE": 2.28}, "log₁₀ D₀ at 400 °C, with D₀ in m²/s": {"r²SCAN": -7.3, "r²SCAN+rVV10": -7.3, "PBEsol": -7.3, "RPBE": -7.3}}, "log₁₀ of the permeability in the fastest direction, in atoms m⁻¹ s⁻¹": {"under Cl₂": {"100 °C": {"r²SCAN": -50.0, "r²SCAN+rVV10": -48.9, "PBEsol": -51.1, "RPBE": -53.2}, "400 °C": {"r²SCAN": -19.9, "r²SCAN+rVV10": -19.3, "PBEsol": -20.5, "RPBE": -21.7}, "800 °C": {"r²SCAN": -5.9, "r²SCAN+rVV10": -5.5, "PBEsol": -6.2, "RPBE": -7.0}}, "under HCl and H₂": {"100 °C": {"r²SCAN": -63.3, "r²SCAN+rVV10": -62.1, "PBEsol": -63.8, "RPBE": -65.7}, "400 °C": {"r²SCAN": -27.5, "r²SCAN+rVV10": -26.9, "PBEsol": -27.7, "RPBE": -28.8}, "800 °C": {"r²SCAN": -10.8, "r²SCAN+rVV10": -10.4, "PBEsol": -10.9, "RPBE": -11.6}}}}, "the lowest form, in r²SCAN": {"form": "The guest is on a site of Si, 0.61 Å from its centre. An atom of Si (2.6 Å from the guest) lies off the sites, or shares one.", "guest's nearest atoms' distances, Å": {"Zr": [2.44, 2.6], "Si": [2.59, 2.73, 2.73, 3.05, 3.05, 3.07, 3.07]}, "guest's Bader charge, e": -0.8, "guest's Bader volume, Å³": 17.6, "quanta of the guest's vibrations, meV": [19, 22, 43], "relaxation volume, Å³": 23.5, "strain energy of the fixed cell, eV": 0.12, "atoms around the guest (x y z from it, Å)": "Zr -1.77 1.68 0.00; Si 2.12 -1.49 0.00; Zr 2.15 1.46 0.00; Si -1.79 -0.57 -1.98; Si -1.79 -0.57 1.98; Si 0.23 2.42 -1.84; Si 0.23 2.42 1.84; Si 2.13 -0.58 -2.13; Si 2.13 -0.58 2.13; Zr 0.29 -2.74 -1.87; Zr 0.29 -2.74 1.87; Si -3.43 -0.55 0.00"}, "the highest saddle for travel along [1 0 0], in r²SCAN": {"on a hop in which": "an atom of Si moves 1.65 Å and the guest moves 1.24 Å", "form": "The guest lies 1.14 Å from the nearest site, which is one of Si. Sites with no atom of their own within 0.7 Å: Si (1.1 Å from the guest), Si (1.5 Å from the guest). An atom of Si (2.6 Å from the guest) lies off the sites, or shares one. An atom of Si (2.8 Å from the guest) lies off the sites, or shares one.", "guest's nearest atoms' distances, Å": {"Zr": [2.56, 2.57], "Si": [2.62, 2.75, 2.98, 3.03, 3.11, 3.15, 3.2, 3.23]}, "guest's Bader charge, e": -0.81, "guest's Bader volume, Å³": 18.8, "quanta of the guest's vibrations, meV": [14, 22, 40], "relaxation volume, Å³": 25.5, "strain energy of the fixed cell, eV": 0.14, "atoms around the guest (x y z from it, Å)": "Zr 0.79 -2.17 -1.09; Zr -1.06 2.15 0.91; Si -1.09 -0.61 -2.30; Si 0.78 0.78 2.52; Si 2.78 0.01 -1.08; Si -1.36 -0.05 2.71; Si 1.03 0.05 -2.94; Si -3.03 -0.01 0.85; Si 0.76 2.95 -1.00; Si -1.04 -2.95 0.82"}, "the highest saddle for travel within the (0 1 0) plane, in r²SCAN": {"on a hop in which": "an atom of Si moves 1.74 Å and the guest moves 1.25 Å", "form": "The guest lies 1.04 Å from the nearest site, which is one of Si. Sites with no atom of their own within 0.7 Å: Si (1.0 Å from the guest), Si (1.6 Å from the guest). An atom of Si (2.7 Å from the guest) lies off the sites, or shares one. An atom of Si (2.7 Å from the guest) lies off the sites, or shares one.", "guest's nearest atoms' distances, Å": {"Zr": [2.56, 2.6], "Si": [2.73, 2.74, 2.92, 3.04, 3.15, 3.17, 3.22, 3.23]}, "guest's Bader charge, e": -0.8, "guest's Bader volume, Å³": 19.1, "quanta of the guest's vibrations, meV": [16, 21, 38], "relaxation volume, Å³": 24.9, "strain energy of the fixed cell, eV": 0.13, "atoms around the guest (x y z from it, Å)": "Zr -1.17 -2.16 -0.72; Zr 0.86 2.17 1.15; Si 2.51 0.82 -0.70; Si -2.40 -0.64 1.16; Si -1.17 0.04 -2.68; Si 2.68 -0.02 1.43; Si -3.01 0.07 -0.94; Si 0.80 0.00 3.06; Si -1.06 2.96 -0.69; Si 0.77 -2.92 1.14; Zr 2.69 -2.05 -0.69; Zr 0.82 2.20 -2.57"}, "the highest saddle for travel in all three dimensions, in r²SCAN": {"on a hop in which": "an atom of Si moves 2.15 Å and the guest moves 1.81 Å", "form": "The guest lies 1.59 Å from the nearest site, which is one of Si. Site with no atom of its own within 0.7 Å: Si (2.1 Å from the guest). An atom of Si (2.6 Å from the guest) lies off the sites, or shares one.", "guest's nearest atoms' distances, Å": {"Si": [2.13, 2.61], "Zr": [2.43, 2.43, 2.45]}, "guest's Bader charge, e": -1.04, "guest's Bader volume, Å³": 15.9, "quanta of the guest's vibrations, meV": [35, 45, 47], "relaxation volume, Å³": 30.4, "strain energy of the fixed cell, eV": 0.19, "atoms around the guest (x y z from it, Å)": "Si -2.12 0.06 0.00; Zr 0.36 -1.12 -2.13; Zr 0.36 -1.12 2.13; Zr 0.23 2.44 0.00; Si 2.12 -1.52 0.00; Si -1.68 1.54 -1.89; Si -1.68 1.54 1.89; Si 2.10 1.29 -1.79; Si 2.10 1.29 1.79; Si 0.22 -3.15 0.00"}, "path": {"about": "These hops can be repeated without end, with any steps between forms that differ by under 0.35 Å, which are taken to have no barrier and aren't listed. Energies here are r²SCAN's with the quicker settings, which can be 0.1 eV or more off, over form A, which is the lowest. A form with no energy wasn't fully relaxed in DFT, and its shape may be a learned potential's. A is in none of these hops, so the barrier includes their forms' height over it, and reaching them from A may cost more.", "forms": {"A": {"energy, eV": 0.0, "form": "The guest is on a site of Si, 0.61 Å from its centre. An atom of Si (2.6 Å from the guest) lies off the sites, or shares one.", "guest's nearest atoms' distances, Å": {"Zr": [2.44, 2.6], "Si": [2.59, 2.73, 2.73, 3.05, 3.05, 3.07, 3.07]}}, "B": {"energy, eV": 0.03, "form": "The guest is on a site of Si, 0.58 Å from its centre. An atom of Si (2.6 Å from the guest) lies off the sites, or shares one.", "guest's nearest atoms' distances, Å": {"Zr": [2.45, 2.62], "Si": [2.57, 2.7, 2.7, 3.07, 3.07, 3.11, 3.11]}}, "C": {"energy, eV": 1.06, "form": "The guest lies 1.3 Å from the nearest site, which is one of Si. Sites with no atom of their own within 0.7 Å: Si (1.3 Å from the guest), Si (1.3 Å from the guest). An atom of Si (2.8 Å from the guest) lies off the sites, or shares one. An atom of Si (2.8 Å from the guest) lies off the sites, or shares one.", "guest's nearest atoms' distances, Å": {"Zr": [2.55, 2.55], "Si": [2.82, 2.82, 3.05, 3.05, 3.06, 3.06, 3.21, 3.21]}}}, "hops": [{"from": "B", "to": "C", "in which": "an atom of Si moves 1.65 Å and the guest moves 1.24 Å", "top, eV": 1.1}, {"from": "C", "to": "B", "in which": "an atom of Si moves 1.65 Å and the guest moves 1.24 Å", "top, eV": 1.1}]}, "notes_on_the_results": {"doubts": ["At a limiting saddle it's mostly the host's atoms that move, so its prefactor assumes a quantum of 20 meV for them."]}, "run_times": ["a perfect crystal, relaxed in r²SCAN in VASP, 4 runs (2 to 6 atoms): 74 to 1,151 s each on 32 vCPUs (AMD EPYC, Intel Xeon).", "a perfect crystal, relaxed in PBEsol in VASP, 3 runs (2 to 6 atoms): 35 to 1,003 s each on 32 vCPUs (AMD EPYC).", "a perfect crystal, relaxed in RPBE in VASP, 3 runs (2 to 6 atoms): 33 to 723 s each on 32 vCPUs (AMD EPYC, Intel Xeon).", "a perfect crystal, relaxed in r²SCAN+rVV10 in VASP, 3 runs (2 to 6 atoms): 77 to 1,486 s each on 32 vCPUs (AMD EPYC).", "a reference gas, relaxed in r²SCAN in VASP, with its vibrations, 3 runs (2 atoms): 197 to 272 s each on 16 vCPUs (AMD EPYC).", "a reference gas, relaxed in PBEsol in VASP, with its vibrations, 3 runs (2 atoms): 118 to 195 s each on 16 vCPUs (AMD EPYC).", "a reference gas, relaxed in RPBE in VASP, with its vibrations, 3 runs (2 atoms): 90 to 118 s each on 16 vCPUs (AMD EPYC).", "a reference gas, relaxed in r²SCAN+rVV10 in VASP, with its vibrations, 3 runs (2 atoms): 550 to 918 s each on 16 vCPUs (AMD EPYC).", "single points in r²SCAN and r²SCAN+rVV10 in VASP, with Bader charges by critic2, and r²SCAN's levels on the fine mesh, 9 runs (120 to 121 atoms): 3,557 to 8,198 s each on 32 vCPUs (AMD EPYC, Intel Xeon).", "a PBEsol single point in VASP, on the coarse mesh, 9 runs (120 to 121 atoms): 439 to 1,086 s each on 16 vCPUs (AMD EPYC, Intel Xeon).", "a RPBE single point in VASP, on the coarse mesh, 9 runs (120 to 121 atoms): 599 to 1,136 s each on 16 vCPUs (AMD EPYC, Intel Xeon).", "a search for forms and paths with the learned potential PET-MAD-S 1.6, which only proposes structures (121 atoms): 2,127 s on 8 vCPUs (AMD EPYC).", "a search for forms and paths with the learned potential PET-OMat-S 1.0, which only proposes structures (121 atoms): 892 s on 8 vCPUs (AMD EPYC).", "the choice of the next runs, with any further paths from the learned potential PET-MAD-S 1.6, 8 runs: 3 to 614 s each on 4 vCPUs (AMD EPYC, Intel Xeon).", "a r²SCAN single point in VASP, to screen a proposed structure, 73 runs (121 atoms): 635 to 2,038 s each on 16 vCPUs (AMD EPYC, Intel Xeon).", "a r²SCAN relaxation in VASP, with the guest's force constants, 8 runs (121 atoms): 2,439 to 5,373 s each on 32 vCPUs (AMD EPYC, Intel Xeon).", "a r²SCAN search for a saddle in VASP, with the guest's force constants and a descent to its ends, 12 runs (121 atoms): 5,050 to 16,196 s each on 32 vCPUs (AMD EPYC, Intel Xeon).", "PBEsol single points in VASP, with and without spin, 2 runs (121 atoms): 1,569 to 2,194 s each on 16 vCPUs (AMD EPYC, Intel Xeon)."]}